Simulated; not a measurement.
{"material": "R-3m RbDyS₂(10-14) on I-42m Cu₂HgSiTe₄(110)", "family": "junctions of semiconductors and insulators", "design": {"substrate": "Cu2HgSiTe4", "film": "RbDyS2", "fit": 1}, "method": "One abrupt interface between two stoichiometric slabs in vacuum, at 0 K, with the film strained to the substrate. Indices are on the axes of each space group's standard setting. Each crystal was relaxed beforehand in r²SCAN+rVV10 in VASP. The learned potential PET-MAD ranked its faces and endings, and with D3 chose the arrangement, and but for magnetic metals and some other magnets set the film's thinning and inner displacements and each slab's far face, which DFT holds as they are. r²SCAN+rVV10 in our DFT code (PAW, 480 eV, dipole correction) relaxed up to 6 Å on each side of the interface, and the same atoms of each slab alone, for up to three pairs of endings. The values are those of the pair with the highest work of separation less the cost of its two cuts, which is the potential's less what the bare slabs gain in DFT. Band edges are those of the unstrained bulk crystals in HSE06, plus any spin–orbit shift from r²SCAN in VASP, lined up by the atoms' potentials in each slab's middle, and followed to the interface along any field there.", "check_against_measurements": {"summary": "The valence offsets were compared with published measurements on 103 pairs, whatever face was measured, and the conduction offsets on 40, many of them derived from measured gaps. They were 0.91 and 0.93 eV off (root mean square). Half of the valence offsets were within 0.38 eV, but 19 missed by over 1 eV, and the worst by 3.9 eV. Sorted afterwards, those with a face that is said to be made neutral by a partly filled plane, or with a warning of a field, did no better than predicting no change, and those with a gap of over 6 eV were about 1.2 eV off. The work and the dipole are unchecked. About a fifth of the library was added after this comparison: most of its magnets, ordered alloys and semimetals, every crystal of over 24 atoms, and those with Pr, Nd or a noble gas.", "properties": {"valence offset": {"bar": "missed, with a mean error in a change of 0.92 eV, against a bar of 0.35 and 1.76 for predicting no change", "least_change_taken_as_resolved": "0.95 eV"}, "conduction offset": {"bar": "missed, with a mean error in a change of 0.70 eV, against a bar of 0.35 and 1.42 for predicting no change", "least_change_taken_as_resolved": "0.95 eV"}}}, "known_limit": "Where our DFT code holds a lanthanide's 4f shell in the core, it uses pslibrary's PAW files with an added f projector. That projector was set by agreement with VASP, so a repeat in VASP isn't wholly independent. Our DFT code often warns that a k-mesh, which is shifted off Γ, lacks the crystal's symmetry. For 107 bulk crystals with that warning, the HSE06 gaps were within 0.1 eV of VASP's. Its effect on the slabs is untested.", "warnings": ["Spin–orbit coupling may close or invert Cu₂HgSiTe₄'s gap, which these edges don't allow for, so they may be out by a few tenths of an eV.", "The 4f electrons of Dy are held in the core, as for a trivalent atom, by pslibrary's PAW files with an added f projector that was set by agreement with VASP.", "Nothing tests how far the two crystals would react in time, or whether this interface could be grown. Other faces, endings or oxygen contents can give very different values."], "caution": "Some of these results are doubtful; see the notes after them.", "substrate": {"formula": "Cu2HgSiTe4", "space_group": "I-42m", "lattice_lengths_A": [6.121, 6.121, 11.793], "face": "(110)", "cells_in_the_ending": 1, "outer_planes_before_relaxing": "CuTe, HgSiTe₂ at 2.2 Å (the cut goes through a plane of Cu₂Te₂, and leaves it partly filled, with CuTe)", "on_the_relaxed_bare_face": "each element's outermost atom lies at a depth of 0.0 Å for Te, 0.8 Å for Cu, 2.1 Å for Si and 2.8 Å for Hg", "hse06_gap_eV": 0.69, "r2scan_rvv10_gap_without_spin_orbit_coupling_eV": 0.3, "spin_orbit_coupling_included": true, "bare_ionisation_energy_eV": 5.21, "bare_electron_affinity_eV": 4.51}, "film": {"formula": "RbDyS2", "space_group": "R-3m", "lattice_lengths_A": [4.041, 4.041, 22.827], "face": "(10-14)", "cells_in_the_ending": 1, "outer_planes_before_relaxing": "RbDyS, S at 0.5 Å, RbDyS at 3.1 Å", "on_the_relaxed_bare_face": "each element's outermost atom lies at a depth of 0.0 Å for Rb, 0.1 Å for S and 0.6 Å for Dy", "note": "The lattice lengths are the unstrained crystal's, and the bare levels the strained film's.", "hse06_gap_eV": 3.14, "r2scan_rvv10_gap_without_spin_orbit_coupling_eV": 2.6, "spin_orbit_coupling_included": true, "bare_ionisation_energy_eV": 4.92, "bare_electron_affinity_eV": 1.78}, "fit": "3 cells of RbDyS₂(10-14) on 2 of Cu₂HgSiTe₄(110), with [20-2-1] along [1-10], in 102.1 Å² and 180 atoms; the film is strained by −2.7% and −3.0% in the plane and +1.3% along its normal", "values": {"valence_offset_eV": -1.1, "conduction_offset_eV": 1.35, "work_of_separation_J_per_m2": 0.47, "shortest_distance_across_A": 2.21, "interface_dipole_eV": -1.39, "alignment": "straddling (type I), with the lower conduction edge in Cu₂HgSiTe₄ and the higher valence edge in Cu₂HgSiTe₄"}, "standard_errors": {}, "definitions": {"valence_offset_eV": "The film's valence edge less the substrate's.", "conduction_offset_eV": "The film's conduction edge less the substrate's.", "work_of_separation_J_per_m2": "The energy to part the interface into two relaxed slabs, with the film still strained.", "shortest_distance_across_A": "The shortest distance between an atom of the substrate and one of the film.", "interface_dipole_eV": "How far joining raises the film's levels against the substrate's, from where a common vacuum level puts them."}, "search": ["the learned potential PET-MAD, with D3's dispersion, relaxed 32 placings, and has a work of separation of 0.49 J/m² for this one", "Cu₂HgSiTe₄ ends, before relaxing and in one cell of its face, in CuTe, HgSiTe₂ at 2.2 Å (the cut goes through a plane of Cu₂Te₂, and leaves it partly filled, with CuTe)", "RbDyS₂ ends, before relaxing and in one cell of its face, in RbDyS, S at 0.5 Å, RbDyS at 3.1 Å", "the potential has no spin, and was given Y in place of Dy"], "other_endings": [], "bonding": "shortest distance across 2.21 Å (S–Cu, the film's atom first); contacts within 1.17 times their covalent radii and 0.7 Å of both atoms' shortest: S–Cu 2.0 per nm² at 2.21–2.22 Å, Dy–Te 1.0 per nm² at 3.10 Å, Rb–Te 2.0 per nm² at 3.47–3.48 Å", "structure": {"cell_A": [[5.123, 6.979, 0.0], [-9.507, 6.979, 0.0], [0.0, 0.0, 60.48]], "symbols": "Cu Te Hg Si Te Te Te Cu Cu Te Hg Si Te Te Te Cu Cu Te Hg Si Te Te Te Cu Cu Te Hg Si Te Te Te Cu Cu Te Hg Si Te Te Te Cu Cu Te Hg Si Te Te Te Cu Cu Te Hg Si Te Te Te Cu Cu Te Hg Si Te Te Te Cu Cu Te Hg Si Te Te Te Cu Cu Te Hg Si Te Te Te Cu Cu Te Hg Si Te Te Te Cu Cu Te Hg Si Te Te Te Cu S Rb Dy S S Rb Dy S S Rb Dy S S Rb Dy S S Rb Dy S S Rb Dy S S Rb Dy S S Rb Dy S S Rb Dy S S Rb Dy S S Rb Dy S S Rb Dy S S Rb Dy S S Rb Dy S S Rb Dy S S Rb Dy S S Rb Dy S S Rb Dy S S Rb Dy S S Rb Dy S S Rb Dy S", "substrate_atoms": 96, "positions_from_the_learned_potential_A": [[-5.23, 7.48, 7.63], [-3.03, 7.94, 6.78], [-6.41, 10.48, 9.56], [5.09, 7.0, 8.9], [-7.08, 7.72, 9.2], [-4.01, 11.46, 8.75], [-3.42, 7.92, 10.98], [-1.23, 3.53, 11.08], [-5.76, 6.95, 11.26], [1.23, 4.42, 11.42], [0.0, 0.0, 13.37], [2.56, 3.49, 13.37], [-4.48, 11.12, 13.37], [-6.83, 7.92, 13.37], [1.27, 4.43, 15.35], [-5.85, 6.98, 15.53], [-1.1, 3.49, 15.53], [-3.48, 7.92, 15.72], [2.56, 3.49, 17.7], [0.0, 0.0, 17.7], [-7.05, 7.63, 17.7], [-4.27, 11.41, 17.7], [-3.48, 7.92, 19.68], [-1.1, 3.49, 19.86], [1.47, 6.98, 19.86], [1.27, 4.43, 20.04], [0.0, 0.0, 22.03], [2.56, 3.49, 22.03], [-4.48, 11.12, 22.03], [-6.83, 7.92, 22.03], [1.27, 4.43, 24.01], [-5.85, 6.98, 24.19], [-1.1, 3.49, 24.19], [-3.48, 7.92, 24.37], [2.56, 3.49, 26.36], [0.0, 0.0, 26.36], [-7.05, 7.63, 26.36], [-4.27, 11.41, 26.36], [-3.47, 7.92, 28.35], [-1.15, 3.54, 28.6], [-5.93, 7.06, 28.63], [1.25, 4.48, 28.56], [-9.07, 6.89, 30.23], [2.51, 3.56, 30.54], [-4.48, 11.12, 30.78], [-6.66, 8.04, 30.91], [1.28, 4.73, 32.29], [-3.33, 10.97, 33.06], [2.08, 7.48, 7.63], [-0.83, 0.96, 6.78], [-4.22, 3.5, 9.56], [-2.22, 7.0, 8.9], [0.24, 7.72, 9.2], [-1.82, 4.48, 8.75], [-1.23, 0.94, 10.98], [-3.42, 10.51, 11.08], [1.55, 6.95, 11.26], [-0.97, 11.4, 11.42], [-2.19, 6.98, 13.37], [-4.75, 3.49, 13.37], [-2.29, 4.14, 13.37], [0.48, 7.92, 13.37], [-0.92, 11.41, 15.35], [1.47, 6.98, 15.53], [-3.29, 10.47, 15.53], [3.83, 7.92, 15.72], [-4.75, 3.49, 17.7], [-2.19, 6.98, 17.7], [0.27, 7.63, 17.7], [-2.08, 4.43, 17.7], [3.83, 7.92, 19.68], [-3.29, 10.47, 19.86], [-5.85, 6.98, 19.86], [-0.92, 11.41, 20.04], [-2.19, 6.98, 22.03], [-4.75, 3.49, 22.03], [-2.29, 4.14, 22.03], [0.48, 7.92, 22.03], [-0.92, 11.41, 24.01], [1.47, 6.98, 24.19], [-3.29, 10.47, 24.19], [3.83, 7.92, 24.37], [-4.75, 3.49, 26.36], [-2.19, 6.98, 26.36], [0.27, 7.63, 26.36], [-2.08, 4.43, 26.36], [3.79, 7.93, 28.33], [-3.27, 10.5, 28.57], [1.33, 7.06, 28.66], [-6.01, 4.47, 28.62], [-1.72, 6.7, 30.18], [0.28, 10.43, 30.64], [-2.3, 4.02, 30.88], [0.63, 7.94, 31.0], [-6.13, 4.78, 32.33], [-0.65, 3.09, 32.64], [1.29, 4.42, 53.59], [-8.15, 8.18, 53.7], [-5.62, 11.62, 53.09], [3.43, 7.34, 53.08], [-5.6, 11.66, 50.44], [0.85, 3.82, 50.35], [3.45, 7.37, 50.3], [-2.18, 3.02, 50.06], [3.38, 7.28, 47.53], [-6.0, 11.1, 47.27], [-8.56, 7.61, 47.27], [0.46, 3.28, 47.02], [-8.61, 7.55, 44.5], [2.97, 6.71, 44.25], [0.41, 3.22, 44.25], [-0.08, 5.88, 44.0], [0.36, 3.16, 41.48], [-9.02, 6.98, 41.23], [-6.46, 10.47, 41.23], [2.56, 6.14, 40.97], [-6.51, 10.38, 38.44], [-0.03, 2.61, 38.03], [2.5, 6.06, 38.21], [2.02, 8.74, 38.0], [2.5, 6.05, 35.53], [-6.91, 9.83, 34.86], [-4.32, 13.36, 35.3], [-0.62, 1.89, 34.5], [-1.88, 6.75, 53.59], [-1.81, 3.53, 53.7], [0.72, 6.97, 53.09], [0.26, 9.67, 53.08], [0.74, 7.0, 50.44], [-2.32, 6.15, 50.35], [0.28, 9.7, 50.3], [-5.35, 5.35, 50.06], [0.21, 9.61, 47.53], [0.34, 6.45, 47.27], [-2.22, 2.95, 47.27], [-2.71, 5.61, 47.02], [-2.27, 2.9, 44.5], [-0.2, 9.04, 44.25], [-2.76, 5.55, 44.25], [-3.24, 8.2, 44.0], [-2.81, 5.49, 41.48], [-2.69, 2.33, 41.23], [-0.12, 5.82, 41.23], [-0.61, 8.47, 40.97], [-0.18, 5.73, 38.47], [-3.26, 4.95, 38.25], [-0.7, 8.38, 38.19], [-1.19, 11.04, 38.05], [-0.74, 8.38, 35.42], [-0.57, 5.24, 35.19], [1.93, 8.71, 35.33], [-3.56, 4.33, 35.13], [-5.05, 9.08, 53.59], [-4.98, 5.86, 53.7], [-2.45, 9.3, 53.09], [-2.91, 12.0, 53.08], [-2.43, 9.33, 50.44], [-5.49, 8.47, 50.35], [-2.89, 12.02, 50.3], [-8.52, 7.68, 50.06], [-2.95, 11.93, 47.53], [-2.83, 8.77, 47.27], [-5.39, 5.28, 47.27], [-5.88, 7.93, 47.02], [-5.44, 5.22, 44.5], [-3.37, 11.36, 44.25], [-5.93, 7.87, 44.25], [-6.41, 10.53, 44.0], [-5.98, 7.82, 41.48], [-5.86, 4.65, 41.23], [-3.29, 8.14, 41.23], [-3.78, 10.8, 40.97], [-3.35, 8.08, 38.47], [-6.35, 7.23, 38.21], [-3.85, 10.68, 38.2], [-4.3, 13.37, 37.97], [-3.84, 10.66, 35.2], [-3.76, 7.39, 33.86], [-1.06, 11.09, 35.34], [-6.83, 6.71, 35.1]], "relaxed_positions_A": [[-5.23, 7.48, 7.63], [-3.03, 7.94, 6.78], [-6.41, 10.48, 9.56], [5.09, 7.0, 8.9], [-7.08, 7.72, 9.2], [-4.01, 11.46, 8.75], [-3.42, 7.92, 10.98], [-1.23, 3.53, 11.08], [-5.76, 6.95, 11.26], [1.23, 4.42, 11.42], [0.0, 0.0, 13.37], [2.56, 3.49, 13.37], [-4.48, 11.12, 13.37], [-6.83, 7.92, 13.37], [1.27, 4.43, 15.35], [-5.85, 6.98, 15.53], [-1.1, 3.49, 15.53], [-3.48, 7.92, 15.72], [2.56, 3.49, 17.7], [0.0, 0.0, 17.7], [-7.05, 7.63, 17.7], [-4.27, 11.41, 17.7], [-3.48, 7.92, 19.68], [-1.1, 3.49, 19.86], [1.47, 6.98, 19.86], [1.27, 4.43, 20.04], [0.0, 0.0, 22.03], [2.56, 3.49, 22.03], [-4.48, 11.12, 22.03], [-6.83, 7.92, 22.03], [1.27, 4.43, 24.01], [-5.85, 6.98, 24.19], [-1.1, 3.49, 24.19], [-3.48, 7.92, 24.37], [2.56, 3.49, 26.36], [0.0, 0.0, 26.36], [-7.05, 7.63, 26.36], [-4.27, 11.41, 26.36], [-3.47, 7.92, 28.37], [-1.16, 3.54, 28.6], [-5.91, 7.06, 28.61], [1.23, 4.48, 28.54], [-9.11, 6.88, 30.28], [2.49, 3.58, 30.53], [-4.49, 11.12, 30.78], [-6.69, 8.05, 30.87], [1.26, 4.72, 32.29], [-3.32, 10.99, 33.06], [2.08, 7.48, 7.63], [-0.83, 0.96, 6.78], [-4.22, 3.5, 9.56], [-2.22, 7.0, 8.9], [0.24, 7.72, 9.2], [-1.82, 4.48, 8.75], [-1.23, 0.94, 10.98], [-3.42, 10.51, 11.08], [1.55, 6.95, 11.26], [-0.97, 11.4, 11.42], [-2.19, 6.98, 13.37], [-4.75, 3.49, 13.37], [-2.29, 4.14, 13.37], [0.48, 7.92, 13.37], [-0.92, 11.41, 15.35], [1.47, 6.98, 15.53], [-3.29, 10.47, 15.53], [3.83, 7.92, 15.72], [-4.75, 3.49, 17.7], [-2.19, 6.98, 17.7], [0.27, 7.63, 17.7], [-2.08, 4.43, 17.7], [3.83, 7.92, 19.68], [-3.29, 10.47, 19.86], [-5.85, 6.98, 19.86], [-0.92, 11.41, 20.04], [-2.19, 6.98, 22.03], [-4.75, 3.49, 22.03], [-2.29, 4.14, 22.03], [0.48, 7.92, 22.03], [-0.92, 11.41, 24.01], [1.47, 6.98, 24.19], [-3.29, 10.47, 24.19], [3.83, 7.92, 24.37], [-4.75, 3.49, 26.36], [-2.19, 6.98, 26.36], [0.27, 7.63, 26.36], [-2.08, 4.43, 26.36], [3.8, 7.94, 28.34], [-3.27, 10.5, 28.57], [1.37, 7.05, 28.63], [-6.03, 4.48, 28.59], [-1.77, 6.66, 30.22], [0.25, 10.45, 30.61], [-2.31, 3.99, 30.87], [0.58, 7.94, 30.93], [-6.11, 4.78, 32.32], [-0.66, 3.08, 32.66], [1.29, 4.43, 53.58], [-8.14, 8.19, 53.69], [-5.61, 11.63, 53.09], [3.44, 7.35, 53.08], [-5.59, 11.66, 50.44], [0.86, 3.83, 50.34], [3.46, 7.37, 50.3], [-2.17, 3.03, 50.06], [3.39, 7.28, 47.52], [-5.99, 11.1, 47.27], [-8.55, 7.61, 47.27], [0.47, 3.29, 47.01], [-8.6, 7.55, 44.5], [2.98, 6.72, 44.25], [0.42, 3.22, 44.25], [-0.07, 5.88, 43.99], [0.37, 3.17, 41.48], [-9.02, 6.98, 41.22], [-6.45, 10.47, 41.22], [2.57, 6.15, 40.97], [-6.5, 10.39, 38.44], [-0.02, 2.61, 38.07], [2.5, 6.06, 38.22], [2.03, 8.74, 38.01], [2.51, 6.05, 35.54], [-6.91, 9.83, 34.9], [-4.32, 13.35, 35.33], [-0.6, 1.87, 34.5], [-1.87, 6.75, 53.58], [-1.8, 3.53, 53.69], [0.73, 6.98, 53.09], [0.27, 9.67, 53.08], [0.75, 7.01, 50.44], [-2.31, 6.15, 50.34], [0.29, 9.7, 50.3], [-5.34, 5.35, 50.06], [0.22, 9.61, 47.52], [0.34, 6.45, 47.27], [-2.22, 2.96, 47.27], [-2.7, 5.61, 47.01], [-2.27, 2.9, 44.5], [-0.19, 9.04, 44.25], [-2.75, 5.55, 44.25], [-3.24, 8.2, 43.99], [-2.8, 5.49, 41.48], [-2.68, 2.33, 41.22], [-0.11, 5.82, 41.22], [-0.6, 8.47, 40.97], [-0.17, 5.74, 38.47], [-3.25, 4.95, 38.25], [-0.7, 8.38, 38.2], [-1.18, 11.04, 38.04], [-0.73, 8.38, 35.42], [-0.57, 5.24, 35.21], [1.94, 8.7, 35.36], [-3.55, 4.32, 35.14], [-5.04, 9.08, 53.58], [-4.97, 5.86, 53.69], [-2.44, 9.3, 53.09], [-2.9, 12.0, 53.08], [-2.42, 9.33, 50.44], [-5.48, 8.48, 50.34], [-2.88, 12.03, 50.3], [-8.51, 7.68, 50.06], [-2.95, 11.94, 47.52], [-2.82, 8.77, 47.27], [-5.38, 5.28, 47.27], [-5.87, 7.94, 47.01], [-5.43, 5.23, 44.5], [-3.36, 11.37, 44.25], [-5.92, 7.88, 44.25], [-6.41, 10.53, 43.99], [-5.97, 7.82, 41.48], [-5.85, 4.66, 41.22], [-3.28, 8.14, 41.22], [-3.77, 10.8, 40.97], [-3.34, 8.08, 38.46], [-6.34, 7.24, 38.21], [-3.84, 10.68, 38.23], [-4.3, 13.37, 37.97], [-3.84, 10.66, 35.2], [-3.76, 7.4, 33.97], [-1.05, 11.09, 35.35], [-6.84, 6.69, 35.1]], "largest_force_eV_per_A": 0.062}, "notes_on_the_results": {"warnings": ["Cu₂HgSiTe₄'s bare levels, and so the dipole, are those of its partly filled plane, and may be far from a real surface's. So may the line-up, where the crystals hardly bond.", "The joined cell has rearranged, moving an atom of Rb in RbDyS₂ by 1.2 Å, and another search could end elsewhere."]}, "run_times": ["structure search with the learned potential PET-MAD and D3 (180 atoms): 326 s on 16 vCPUs (AMD EPYC).", "r²SCAN+rVV10 potentials and edges of a bulk crystal in our DFT code, 2 runs (4 to 8 atoms): 4 to 10 s each on 16 vCPUs (AMD EPYC).", "HSE06 band edges of a bulk crystal in our DFT code (8 atoms): 24 s on 16 vCPUs (AMD EPYC).", "HSE06 band edges of a bulk crystal in our DFT code (4 atoms): 16 s on 16 vCPUs (AMD EPYC).", "r²SCAN+rVV10 relaxation of a slab in our DFT code, 3 runs (84 to 180 atoms): 93 to 619 s each on 16 vCPUs (Intel Xeon).", "r²SCAN+rVV10 single point of a slab in our DFT code, 3 runs (84 to 180 atoms): 78 to 885 s each on 16 vCPUs (Intel Xeon)."]}